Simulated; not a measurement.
{"material": "P2₁/c SrBiO₃(10-1) on P-4m2 InGaSb₂(100) [zincblende (110)]", "family": "junctions of semiconductors and insulators", "design": {"substrate": "InGaSb2", "film": "SrBiO3", "fit": 1}, "method": "One abrupt interface between two stoichiometric slabs in vacuum, at 0 K, with the film strained to the substrate. Indices are on the axes of each space group's standard setting. Each crystal was relaxed beforehand in r²SCAN+rVV10 in VASP. The learned potential PET-MAD ranked its faces and endings, and with D3 chose the arrangement, and but for magnetic metals and some other magnets set the film's thinning and inner displacements and each slab's far face, which DFT holds as they are. r²SCAN+rVV10 in our DFT code (PAW, 480 eV, dipole correction) relaxed up to 6 Å on each side of the interface, and the same atoms of each slab alone, for up to three pairs of endings. The values are those of the pair with the highest work of separation less the cost of its two cuts, which is the potential's less what the bare slabs gain in DFT. Band edges are those of the unstrained bulk crystals in HSE06, plus any spin–orbit shift from r²SCAN in VASP, lined up by the atoms' potentials in each slab's middle, and followed to the interface along any field there.", "check_against_measurements": {"summary": "The valence offsets were compared with published measurements on 103 pairs, whatever face was measured, and the conduction offsets on 40, many of them derived from measured gaps. They were 0.91 and 0.93 eV off (root mean square). Half of the valence offsets were within 0.38 eV, but 19 missed by over 1 eV, and the worst by 3.9 eV. Sorted afterwards, those with a face that is said to be made neutral by a partly filled plane, or with a warning of a field, did no better than predicting no change, and those with a gap of over 6 eV were about 1.2 eV off. The work and the dipole are unchecked. About a fifth of the library was added after this comparison: most of its magnets, ordered alloys and semimetals, every crystal of over 24 atoms, and those with Pr, Nd or a noble gas.", "properties": {"valence offset": {"bar": "missed, with a mean error in a change of 0.92 eV, against a bar of 0.35 and 1.76 for predicting no change", "least_change_taken_as_resolved": "0.95 eV"}, "conduction offset": {"bar": "missed, with a mean error in a change of 0.70 eV, against a bar of 0.35 and 1.42 for predicting no change", "least_change_taken_as_resolved": "0.95 eV"}}}, "warnings": ["Spin–orbit coupling may close or invert SrBiO₃'s gap, which these edges don't allow for, so they may be out by a few tenths of an eV.", "Under this face, InGaSb₂'s ordered cell has planes with unlike shares of In and Ga, where a random alloy's are alike. So its bare levels and the values belong to this ordering and ending, and needn't be the alloy's.", "InGaSb₂ is a small ordered cell, which stands for a crystal whose mixed atoms are usually disordered. Its gap and band edges may differ from a random one's by a few tenths of an eV.", "Nothing tests how far the two crystals would react in time, or whether this interface could be grown. Other faces, endings or oxygen contents can give very different values."], "caution": "Some of these results are doubtful; see the notes after them.", "substrate": {"formula": "InGaSb2", "space_group": "P-4m2", "lattice_lengths_A": [4.445, 4.445, 6.388], "face": "(100)", "cells_in_the_ending": 1, "outer_planes_before_relaxing": "GaSb, InSb at 2.2 Å", "on_the_relaxed_bare_face": "each element's outermost atom lies at a depth of 0.0 Å for Sb, 0.9 Å for Ga and 2.4 Å for In", "hse06_gap_eV": 0.11, "r2scan_rvv10_gap_without_spin_orbit_coupling_eV": 0.06, "spin_orbit_coupling_included": true, "bare_ionisation_energy_eV": 4.59, "bare_electron_affinity_eV": 4.48}, "film": {"formula": "SrBiO3", "space_group": "P2_1/c", "lattice_lengths_A": [5.937, 6.121, 10.35], "face": "(10-1)", "cells_in_the_ending": 1, "outer_planes_before_relaxing": "O, O at 0.6 Å, O at 1.2 Å, Sr₂Bi₂ at 1.9 Å (the cut goes through a plane of O₂, and leaves it partly filled, with O)", "on_the_relaxed_bare_face": "each element's outermost atom lies at a depth of 0.0 Å for O, 0.7 Å for Sr and 1.2 Å for Bi", "note": "The lattice lengths are the unstrained crystal's, and the bare levels the strained film's.", "hse06_gap_eV": 1.09, "r2scan_rvv10_gap_without_spin_orbit_coupling_eV": 0.68, "spin_orbit_coupling_included": true, "bare_ionisation_energy_eV": 4.94, "bare_electron_affinity_eV": 3.85}, "fit": "1 cell of SrBiO₃(10-1) on 2 of InGaSb₂(100), with [010] along [001], in 56.8 Å² and 120 atoms; the film is strained by +4.8% and +4.4% in the plane and −4.3% along its normal", "values": {"valence_offset_eV": 0.15, "conduction_offset_eV": 1.13, "work_of_separation_J_per_m2": 1.59, "shortest_distance_across_A": 1.79, "interface_dipole_eV": 0.5, "alignment": "a broken gap (type III), with the lower conduction edge in InGaSb₂ and the higher valence edge in SrBiO₃"}, "standard_errors": {"valence_offset_eV": 0.2, "conduction_offset_eV": 0.2, "interface_dipole_eV": 0.2}, "definitions": {"valence_offset_eV": "The film's valence edge less the substrate's.", "conduction_offset_eV": "The film's conduction edge less the substrate's.", "work_of_separation_J_per_m2": "The energy to part the interface into two relaxed slabs, with the film still strained.", "shortest_distance_across_A": "The shortest distance between an atom of the substrate and one of the film.", "interface_dipole_eV": "How far joining raises the film's levels against the substrate's, from where a common vacuum level puts them.", "standard_errors": "Rough allowances for tied endings, a field in a slab, charge in r²SCAN's bands or a semimetal's gap on the k-mesh. They aren't statistical, and leave out the method's own error."}, "search": ["the learned potential PET-MAD, with D3's dispersion, relaxed 64 placings of 4 pairs of endings, and has a work of separation of 1.68 J/m² for this one", "InGaSb₂ ends, before relaxing and in one cell of its face, in GaSb, InSb at 2.2 Å", "SrBiO₃ ends, before relaxing and in one cell of its face, in O, O at 0.6 Å, O at 1.2 Å, Sr₂Bi₂ at 1.9 Å (the cut goes through a plane of O₂, and leaves it partly filled, with O)", "InGaSb₂'s indices are on its ordered cell's axes, and its (100) is the (110) face of its parent zincblende"], "other_endings": ["in the same DFT with SrBiO₃ ending in O₂, O at 0.6 Å, Sr₂Bi₂ at 1.3 Å, O at 1.9 Å, which ranks 0.05 J/m² behind: valence offset −1.24 eV, conduction offset −0.27 eV, dipole −1.06 eV and work of separation 1.55 J/m², with a bare ionisation energy of 4.77 eV for SrBiO₃ and O–Ga nearest across (its joined cell's furthest atom, of O, moved 0.76 Å; less sure, for charge in r²SCAN's own bands)", "in the same DFT with InGaSb₂ ending in InSb, GaSb at 2.2 Å, which ranks 0.18 J/m² behind: valence offset +0.12 eV, conduction offset +1.10 eV, dipole +0.63 eV and work of separation 1.41 J/m², with a bare ionisation energy of 4.44 eV for InGaSb₂ and O–Sb nearest across (its joined cell's furthest atom, of O, moved 1.20 Å; less sure, for charge in r²SCAN's own bands and the start of a reaction or of mixing)"], "bonding": "shortest distance across 1.79 Å (O–Ga, the film's atom first); contacts within 1.17 times their covalent radii and 0.7 Å of both atoms' shortest: O–Ga 3.5 per nm² at 1.79–1.81 Å, O–Sb 3.5 per nm² at 1.89–1.99 Å, Sr–Sb 1.8 per nm² at 3.50 Å", "structure": {"cell_A": [[0.0, 6.388, 0.0], [-8.889, 0.0, 0.0], [0.0, 0.0, 57.6]], "symbols": "In Sb Ga Sb In Sb Ga Sb In Sb Ga Sb In Sb Ga Sb In Sb Ga Sb In Sb Ga Sb In Sb Ga Sb In Sb Ga Sb In Sb Ga Sb In Sb Ga Sb O O O Sr Bi Bi Sr O O O O O O Sr Bi Bi Sr O O O O O O Sr Bi Bi Sr O O O O O O Sr Bi Bi Sr O O O O O O Sr Bi Bi Sr O O O O O O Sr Bi Bi Sr O O O O O O Sr Bi Bi Sr O O O O O O Sr Bi Bi Sr O O O", "substrate_atoms": 40, "positions_from_the_learned_potential_A": [[-4.45, 5.94, 7.45], [-2.23, 4.46, 6.7], [-2.22, 3.25, 9.08], [-4.44, 1.75, 9.14], [-4.44, 0.0, 11.36], [-2.22, 4.68, 11.36], [-2.22, 3.19, 13.58], [-4.44, 1.71, 13.58], [-4.44, 0.0, 15.8], [-2.22, 4.68, 15.8], [-2.22, 3.19, 18.02], [-4.44, 1.71, 18.02], [-4.44, 0.0, 20.24], [-2.22, 4.68, 20.24], [-2.23, 3.18, 22.45], [-4.44, 1.71, 22.47], [-4.35, 0.11, 24.76], [-2.3, 4.6, 24.72], [-2.57, 3.39, 27.1], [-4.49, 1.47, 27.22], [-0.01, 5.94, 7.45], [-6.67, 4.46, 6.7], [-6.66, 3.25, 9.08], [-8.89, 1.75, 9.14], [0.0, 0.0, 11.36], [-6.67, 4.68, 11.36], [-6.67, 3.19, 13.58], [0.0, 1.71, 13.58], [0.0, 0.0, 15.8], [-6.67, 4.68, 15.8], [-6.67, 3.19, 18.02], [0.0, 1.71, 18.02], [0.0, 0.0, 20.24], [-6.67, 4.68, 20.24], [-6.67, 3.16, 22.41], [-0.01, 1.68, 22.52], [-0.09, 6.31, 24.73], [-6.62, 4.81, 24.54], [-6.34, 3.06, 26.43], [-0.52, 1.61, 26.97], [-4.72, 0.08, 50.9], [-5.2, 3.47, 50.63], [-2.71, 2.17, 49.83], [-6.62, 5.16, 49.69], [-0.66, 1.49, 49.75], [-4.87, 1.72, 49.73], [-3.1, 4.74, 50.23], [-6.84, 1.15, 49.2], [-1.07, 5.93, 49.22], [-4.44, 5.5, 48.4], [-0.59, 2.14, 47.76], [-4.6, 2.3, 47.69], [-6.98, 4.14, 47.35], [-2.64, 0.7, 46.97], [-4.84, 4.32, 46.79], [-0.4, 4.18, 46.83], [-7.05, 1.49, 46.78], [-2.76, 4.54, 46.26], [-5.4, 6.15, 45.79], [-8.86, 6.33, 45.69], [-5.28, 3.15, 45.12], [-8.8, 2.94, 45.04], [-2.51, 1.42, 44.54], [-7.04, 4.73, 44.11], [-0.42, 1.14, 43.99], [-4.87, 1.14, 43.99], [-2.67, 3.94, 43.87], [-7.21, 0.87, 43.45], [-0.93, 5.73, 42.94], [-4.46, 5.51, 42.87], [-0.86, 2.34, 42.29], [-4.32, 2.53, 42.19], [-6.96, 4.08, 41.69], [-2.61, 0.76, 41.27], [-4.86, 4.34, 41.15], [-0.41, 4.34, 41.15], [-7.11, 1.53, 41.04], [-2.77, 4.6, 40.61], [-5.4, 6.15, 40.12], [-8.86, 6.33, 40.01], [-5.28, 3.15, 39.44], [-8.8, 2.94, 39.36], [-2.51, 1.42, 38.86], [-7.04, 4.73, 38.43], [-0.42, 1.14, 38.31], [-4.87, 1.14, 38.31], [-2.67, 3.94, 38.19], [-7.21, 0.87, 37.77], [-0.93, 5.73, 37.26], [-4.46, 5.51, 37.19], [-0.86, 2.34, 36.61], [-4.32, 2.53, 36.51], [-6.96, 4.08, 36.01], [-2.61, 0.76, 35.59], [-4.86, 4.34, 35.47], [-0.41, 4.34, 35.47], [-7.11, 1.53, 35.36], [-2.77, 4.6, 34.93], [-5.4, 6.15, 34.44], [-8.86, 6.33, 34.33], [-5.28, 3.15, 33.76], [-8.76, 3.08, 33.7], [-2.55, 1.46, 33.14], [-7.1, 4.77, 32.82], [-0.41, 1.23, 32.68], [-4.87, 1.16, 32.64], [-2.65, 3.97, 32.47], [-6.96, 0.83, 32.07], [-1.06, 5.56, 31.22], [-4.26, 5.62, 31.21], [-0.85, 2.66, 30.58], [-4.27, 2.61, 30.74], [-6.97, 4.02, 30.45], [-2.52, 0.86, 30.08], [-4.96, 4.31, 29.74], [-0.41, 4.47, 29.58], [-7.44, 1.65, 29.89], [-2.53, 4.46, 28.57], [-0.47, 0.57, 28.56], [-7.79, 2.67, 27.46]], "relaxed_positions_A": [[-4.45, 5.94, 7.45], [-2.23, 4.46, 6.7], [-2.22, 3.25, 9.08], [-4.44, 1.75, 9.14], [-4.44, 0.0, 11.36], [-2.22, 4.68, 11.36], [-2.22, 3.19, 13.58], [-4.44, 1.71, 13.58], [-4.44, 0.0, 15.8], [-2.22, 4.68, 15.8], [-2.22, 3.19, 18.02], [-4.44, 1.71, 18.02], [-4.44, 0.0, 20.24], [-2.22, 4.68, 20.24], [-2.22, 3.19, 22.46], [-4.44, 1.72, 22.46], [-4.31, 0.14, 24.75], [-2.27, 4.62, 24.71], [-2.6, 3.44, 27.12], [-4.43, 1.44, 27.23], [-0.01, 5.94, 7.45], [-6.67, 4.46, 6.7], [-6.66, 3.25, 9.08], [-8.89, 1.75, 9.14], [0.0, 0.0, 11.36], [-6.67, 4.68, 11.36], [-6.67, 3.19, 13.58], [0.0, 1.71, 13.58], [0.0, 0.0, 15.8], [-6.67, 4.68, 15.8], [-6.67, 3.19, 18.02], [0.0, 1.71, 18.02], [0.0, 0.0, 20.24], [-6.67, 4.68, 20.24], [-6.67, 3.19, 22.44], [-0.0, 1.68, 22.52], [-0.05, 6.32, 24.75], [-6.57, 4.8, 24.59], [-6.3, 3.03, 26.49], [-0.54, 1.66, 26.98], [-4.73, 0.08, 50.91], [-5.21, 3.47, 50.63], [-2.71, 2.17, 49.83], [-6.63, 5.16, 49.69], [-0.67, 1.49, 49.76], [-4.88, 1.71, 49.74], [-3.11, 4.74, 50.23], [-6.85, 1.15, 49.21], [-1.07, 5.93, 49.22], [-4.45, 5.5, 48.41], [-0.6, 2.14, 47.77], [-4.61, 2.3, 47.7], [-6.99, 4.14, 47.35], [-2.64, 0.7, 46.97], [-4.85, 4.32, 46.79], [-0.4, 4.18, 46.84], [-7.06, 1.49, 46.79], [-2.77, 4.54, 46.27], [-5.41, 6.14, 45.8], [-8.87, 6.33, 45.69], [-5.29, 3.15, 45.12], [-8.8, 2.94, 45.05], [-2.52, 1.42, 44.54], [-7.05, 4.73, 44.11], [-0.43, 1.14, 44.0], [-4.87, 1.14, 43.99], [-2.68, 3.94, 43.88], [-7.22, 0.87, 43.45], [-0.94, 5.73, 42.95], [-4.47, 5.51, 42.87], [-0.86, 2.34, 42.3], [-4.33, 2.53, 42.2], [-6.97, 4.08, 41.69], [-2.62, 0.76, 41.27], [-4.87, 4.34, 41.16], [-0.42, 4.34, 41.16], [-7.12, 1.52, 41.04], [-2.78, 4.6, 40.62], [-5.41, 6.14, 40.12], [-8.87, 6.33, 40.01], [-5.29, 3.15, 39.45], [-8.8, 2.94, 39.37], [-2.52, 1.42, 38.86], [-7.05, 4.73, 38.43], [-0.43, 1.14, 38.32], [-4.87, 1.14, 38.32], [-2.68, 3.94, 38.2], [-7.22, 0.87, 37.77], [-0.94, 5.73, 37.27], [-4.47, 5.51, 37.2], [-0.86, 2.34, 36.62], [-4.33, 2.53, 36.52], [-6.97, 4.08, 36.01], [-2.62, 0.76, 35.59], [-4.87, 4.34, 35.48], [-0.42, 4.34, 35.48], [-7.12, 1.52, 35.36], [-2.78, 4.6, 34.94], [-5.41, 6.14, 34.44], [-8.87, 6.33, 34.33], [-5.29, 3.15, 33.77], [-8.74, 3.07, 33.69], [-2.54, 1.48, 33.16], [-7.1, 4.76, 32.84], [-0.43, 1.23, 32.7], [-4.89, 1.15, 32.67], [-2.66, 3.97, 32.48], [-6.94, 0.79, 32.08], [-1.07, 5.53, 31.19], [-4.28, 5.58, 31.2], [-0.89, 2.66, 30.51], [-4.33, 2.58, 30.67], [-7.02, 4.02, 30.46], [-2.54, 0.83, 30.11], [-5.01, 4.3, 29.73], [-0.4, 4.46, 29.56], [-7.48, 1.63, 29.95], [-2.57, 4.53, 28.55], [-0.49, 0.56, 28.53], [-7.76, 2.61, 27.48]], "largest_force_eV_per_A": 0.014}, "notes_on_the_results": {"warnings": ["r²SCAN inverts InGaSb₂'s bands, at least with spin–orbit coupling, so its shifts are those of its p and s levels at Γ, which were told apart once beforehand. Its edges are less sure for that.", "SrBiO₃'s bare levels, and so the dipole, are those of its partly filled plane, and may be far from a real surface's. So may the line-up, where the crystals hardly bond.", "In r²SCAN's narrower gaps the two crystals' bands overlap, so charge that passes between them may make the offsets too small.", "The joined cell has rearranged, moving an atom of O in SrBiO₃ by 1.2 Å, and another search could end elsewhere.", "The crystals have begun to react or mix, and the values include that. These atoms have lost at least half of their shortest bonds to their own crystal, and are bonded to the other: 1 O of SrBiO₃ (from Bi to Ga)."]}, "run_times": ["structure search with the learned potential PET-MAD and D3 (120 atoms): 399 s on 16 vCPUs (AMD EPYC).", "r²SCAN+rVV10 potentials and edges of a bulk crystal in our DFT code, 2 runs (4 to 20 atoms): 4 to 9 s each on 16 vCPUs (AMD EPYC).", "HSE06 band edges of a bulk crystal in our DFT code (4 atoms): 6 s on 16 vCPUs (AMD EPYC).", "HSE06 band edges of a bulk crystal in our DFT code (20 atoms): 9 s on 60 vCPUs (AMD EPYC).", "r²SCAN+rVV10 relaxation of a slab in our DFT code, 7 runs (40 to 120 atoms): 60 to 864 s each on 16 vCPUs (Intel Xeon).", "r²SCAN+rVV10 single point of a slab in our DFT code, 7 runs (40 to 120 atoms): 40 to 443 s each on 16 vCPUs (Intel Xeon)."]}